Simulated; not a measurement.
{"formula": "Sr3CaNb2O9", "space_group": "P2_1/c", "property": "orbital make-up of the electronic states", "method": {"name": "r²SCAN, with Löwdin's projections of the states", "program": "our DFT code", "known_error": "In our tests on 61 crystals, our DFT code and VASP agreed within 0.05 eV on a centre and 1 point on a share nine times in ten, but another choice of orbitals often changes a share by 10 to 60% of itself, and typically moves a centre by 0.1 eV, or by 0.3 for an early metal's d and 0.7 for a metal's p."}, "notes": ["Our DFT code projects the states on free atoms' orbitals, made orthogonal by Löwdin's method, and our own script averages over energy, so counts and shares are approximate.", "A shell's centre is the mean energy of the middle 80% of its filled states, over all its element's atoms, and its marks are the means around their 10% and 90% points. Its count includes its share of the bonds, so a formally empty shell has one too.", "What a shell has below the lowest energy that is counted, as in the 2s bands of N, O and F, is left out, so its count can be short.", "Energies are from the valence-band top, and states are counted down to −12 eV. A shell may have gaps between its marks, so its centre is a mean and needn't be a level. Weight in a distant band can pull a mark far out, and the centre too.", "The shares of the highest filled and the lowest empty state are means over any states that are degenerate with them. Those within 0.3 eV can differ, since a flatter band nearby can outweigh that state.", "The rest of the states lies in shells that aren't named, such as most elements' outer s, or in no orbital, as between the atoms. Most metals' empty p shells aren't projected on, so their neighbours' counts and shares take in part of that weight.", "The empty d shells of Sr and Ca are projected on for the shares, and not for the counts.", "The d shells of Sr and Ca are wide enough to take in part of the neighbours' states, so their weight in the filled states can be too high.", "The remaining notes are on the crystal's structure and ground state.", "In a wide-gap oxide of Ti, V, Nb, Ta, Mo or W, the gap in r²SCAN is typically 0 to 15% below the measured edge of absorption, by our tests."], "values": {"filled_shells": {"Nb 4d": {"electrons_per_atom": 2.6, "centre_eV": -3.15, "lower_mark_eV": -3.9, "upper_mark_eV": -2.2}, "O 2p": {"electrons_per_atom": 5.1, "centre_eV": -1.64, "lower_mark_eV": -3.5, "upper_mark_eV": -0.3}}, "shares_within_0.3_eV_of_the_valence_band_top_percent": {"O 2p": 95, "Sr 4d": 2, "the rest": 2}, "shares_within_0.3_eV_of_the_conduction_band_bottom_percent": {"Nb 4d": 72, "O 2p": 15, "Ca 3d": 5, "Sr 4d": 5, "the rest": 4}, "shares_of_the_highest_filled_state_percent": {"O 2p": 96, "Sr 4d": 1, "the rest": 2}, "shares_of_the_lowest_empty_state_percent": {"Nb 4d": 71, "O 2p": 12, "Ca 3d": 7, "Sr 4d": 6, "the rest": 3}}, "structure": {"cell": {"a": 14.235, "b": 5.816, "c": 9.972, "beta": 90.26}, "sites": [["Sr", "4e", 0.0863, 0.0376, 0.3362], ["Sr", "4e", 0.2523, 0.5334, 0.5088], ["Sr", "4e", 0.4077, 0.034, 0.667], ["Ca", "2a", 0, 0, 0], ["Ca", "2b", 0.5, 0, 0], ["Nb", "4e", 0.1627, 0.5057, 0.172], ["Nb", "4e", 0.3366, 0.0031, 0.3388], ["O", "4e", 0.0648, 0.1875, 0.6042], ["O", "4e", 0.0927, 0.7212, 0.6353], ["O", "4e", 0.1197, 0.0245, 0.8529], ["O", "4e", 0.2268, 0.5152, 0.9878], ["O", "4e", 0.2507, 0.2156, 0.2202], ["O", "4e", 0.2728, 0.7244, 0.2435], ["O", "4e", 0.3794, 0.2287, 0.9325], ["O", "4e", 0.4037, 0.6998, 0.9557], ["O", "4e", 0.435, 0.0211, 0.21]], "relaxed_in": "r²SCAN", "starting_structure": "a guess, made by putting other elements into another crystal's structure, and relaxing or resizing it with learned potentials"}, "ground_state": {"method": "r²SCAN", "program": "our DFT code", "energy_above_hull_meV_per_atom": 0, "magnetic_order": "none"}, "run_times": {"this_property": ["Our DFT code, r²SCAN single point with density of states, 2 runs (60 atoms, 45 k-points, 240-point k-mesh for the density of states): 3.3 to 4.7 min each on 16 vCPUs (AMD EPYC).", "Of these, the runs added for the analysis of the shells (methods run: r²SCAN) used 75 vCPU-minutes.", "Of these, the runs added for the analysis of the band edges (methods run: r²SCAN) used 53 vCPU-minutes.", "A calculation may also rest on runs that weren't added for it."]}}